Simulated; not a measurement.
{"series": "Single impacts of Ar on Si(111), with one H on each top Si atom, after 7.8 exchanges per nm² of H for Cl, along the normal, aimed at point 1 of an evenly scattered sequence", "what_changes": "the impact's energy", "about": "These values are gathered from the members' own records, and the series may have further members that aren't given here. A pair of members is compared in the methods that have both. The methods disagree on it if two put it in opposite orders, each by more than any stated margin, and it's otherwise too close to tell if one is within that margin. Signs are counted likewise. A percentage is null where the mean size is within the margin. Agreement between methods doesn't show that they're right.", "quantities": [{"quantity": "the projectile's greatest depth beneath the host's highest atom, in Å", "methods_and_checks": ["Each value is from one trajectory of a neutral atom into a slab at rest, by Born–Oppenheimer dynamics in VASP in the functional that is named. It hasn't been checked against measurements."], "members": [{"member": "25 eV", "r²SCAN": 2.31, "PBEsol": 2.45, "RPBE": 2.37}, {"member": "50 eV", "note": "Its own record lists a doubt.", "r²SCAN": 5.17}]}, {"quantity": "the greatest kinetic energy of any of the slab's atoms, in eV", "methods_and_checks": ["Each value is from one trajectory of a neutral atom into a slab at rest, by Born–Oppenheimer dynamics in VASP in the functional that is named. It hasn't been checked against measurements."], "members": [{"member": "25 eV", "r²SCAN": 4.12, "PBEsol": 3.93, "RPBE": 4.09}, {"member": "50 eV", "note": "Its own record lists a doubt.", "r²SCAN": 14.45}]}, {"quantity": "the potential energy at the step with the greatest force on the projectile, in eV", "methods_and_checks": ["Single points in VASP on structures from one r²SCAN trajectory for each member, counted from the slab at rest and the projectile far away. All the methods share those structures, and what an impact leaves is partly chance, so their agreement doesn't make a jump between members a trend. No such energy has been checked against a measurement."], "members": [{"member": "25 eV", "r²SCAN": 5.52, "r²SCAN+rVV10": 5.38, "PBEsol": 4.95, "RPBE": 5.87}, {"member": "50 eV", "note": "Its own record lists a doubt.", "r²SCAN": 26.7, "r²SCAN+rVV10": 26.44, "PBEsol": 24.84, "RPBE": 27.23}], "agreement": {"margin": 0.2, "all methods": {"on_each_member's_sign": {"agree": 2, "disagree": 0}, "on_each_pair's_order": {"agree": 1, "disagree": 0}}, "r²SCAN+rVV10 against r²SCAN": {"on_each_member's_sign": {"agree": 2, "disagree": 0}, "on_each_pair's_order": {"agree": 1, "disagree": 0}, "mean_difference": -0.2, "mean_absolute_difference_as_percent_of_the_mean_size": 1.2, "mean_absolute_difference_in_changes_between_members_as_percent_of_their_mean_size": 0.6}, "PBEsol against r²SCAN": {"on_each_member's_sign": {"agree": 2, "disagree": 0}, "on_each_pair's_order": {"agree": 1, "disagree": 0}, "mean_difference": -1.21, "mean_absolute_difference_as_percent_of_the_mean_size": 7.5, "mean_absolute_difference_in_changes_between_members_as_percent_of_their_mean_size": 6.1}, "RPBE against r²SCAN": {"on_each_member's_sign": {"agree": 2, "disagree": 0}, "on_each_pair's_order": {"agree": 1, "disagree": 0}, "mean_difference": 0.44, "mean_absolute_difference_as_percent_of_the_mean_size": 2.7, "mean_absolute_difference_in_changes_between_members_as_percent_of_their_mean_size": 0.8}}}]}